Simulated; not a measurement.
{"formula": "GaHPo", "space_group": "Cm", "property": "band gap", "method": {"name": "HSE06, without phonons or spin–orbit coupling, but for the values that name the coupling", "program": "dft", "known_error": "We have no test against measurement on compounds of Po or At, and in our tests on 56 of Tl, Pb or Bi, HSE06 without spin–orbit coupling missed the measured gap by 0.5 eV on average, and was usually too wide."}, "notes": ["HSE06's band edges were sought on its k-mesh, at points where the ground state's bands lie at or near their edges, and where its own levels pointed to a narrower gap. So a place that symmetry doesn't fix is usually taken from those bands, and is only rough.", "The change that spin–orbit coupling makes to the gap is from HSE06 made self-consistent with it.", "The gap with the coupling is the one to compare with measurement.", "In our tests on 16 gaps under 4 eV, HSE06 with the coupling was 0.2 eV narrower than measured on average, and it can be 1 eV narrower in an ionic crystal.", "Coordinates of k are in the reciprocal axes of the conventional cell.", "The remaining notes are on the crystal's structure and ground state.", "Nearly all the compounds of Po from which the hull is built are copies of like elements' compounds, so a missing competing phase is likelier than usual."], "values": {"band_gap_eV": 1.62, "gap_type": "indirect, but nearly direct", "valence_top_at": "near k = (0.01, 0.07, 0.02)", "conduction_bottom_at": "Γ", "least_direct_gap_eV": 1.65, "least_direct_gap_at": "Γ", "band_gap_with_spin_orbit_eV": 0.77, "gap_type_with_spin_orbit": "indirect", "least_direct_gap_with_spin_orbit_eV": 0.94}, "structure": {"cell": {"a": 7.255, "b": 4.188, "c": 10.815, "beta": 90.39}, "sites": [["Ga", "2a", 0, 0, 0], ["Ga", "2a", -0.0019, 0, 0.7757], ["H", "2a", 0.0329, 0, 0.4103], ["H", "2a", 0.9549, 0, 0.365], ["Po", "2a", 0.6636, 0, 0.6535], ["Po", "2a", 0.6679, 0, 0.1223]], "relaxed_in": "r²SCAN+rVV10", "starting_structure": "a guess, made by putting other elements into another crystal's structure, with its cell estimated from like compounds, by learned potentials and a fit to DFT's volumes"}, "ground_state": {"method": "r²SCAN+rVV10", "program": "dft", "energy_above_hull_meV_per_atom": 30, "band_gap_eV": 1.33, "band_gap_with_spin_orbit_eV": 0.52, "magnetic_order": "none"}, "notes_on_the_results": {"notes": ["At their nearest, the two edges' k-points lie 0.10 Å⁻¹ apart."]}, "run_times": {"this_property": ["HSE06 single point with band energies, 2 runs (6 atoms): 15 s (30 k-points, bands at 2 k-points) and 38 s (98 k-points, bands at 6 k-points) on 16 vCPUs (Intel Xeon).", "HSE06+SOC single point with band energies (6 atoms, 30 k-points, bands at 2 k-points): 2.1 min on 16 vCPUs (Intel Xeon).", "Together these used 48 vCPU-minutes."]}}